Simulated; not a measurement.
{"step": "CH3N* → CH3* + N*", "face": "Rh(111)", "method": "r²SCAN+rVV10 single points in two plane-wave PAW programs, our DFT code and VASP 6.6.1 (at 600 eV, mostly on its GW or hard potentials, with real-space projectors and from a rough start in RPBE), on a saddle and the minima on its two sides, as rev-vdW-DF2 made them from a learned potential's path. They share the slab of 64 atoms, the k-mesh and the smearing. Both values are without spin, so that they can be compared. rev-vdW-DF2 found no moment at the saddle, though r²SCAN may have a lower, magnetic state. The minima needn't be the lowest states of the reactants and products, and a star marks what is adsorbed. This tests the programs, and says nothing of the functional's own error.", "bonded": {"before": "N to 3 Rh", "top": "C to 1 Rh; N to 3 Rh", "after": "C to 2 Rh; H to 1 Rh; N to 3 Rh"}, "top_above_the_minimum_before_it_eV": {"our DFT code": 1.511, "VASP": 1.515, "difference": "0.004 eV, 0.3% of their mean size"}, "top_above_the_minimum_after_it_eV": {"our DFT code": 1.172, "VASP": 1.172, "difference": "0.000 eV, 0.0% of their mean size"}, "run_times": ["r²SCAN+rVV10 single point on a slab in our DFT code, with a search for lower electronic states, 3 runs (69 atoms): 166 to 243 s each on 16 vCPUs (AMD EPYC)."]}